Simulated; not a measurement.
{"series": "Adsorption of compounds of Al on AlN(10-10), with one OH on each top Al and one H on each top N", "what_changes": "the ligands", "about": "These values are gathered from the members' own records, and the series may have further members that aren't given here. A pair of members is compared in the methods that have both. The methods disagree on it if two put it in opposite orders, each by more than any stated margin, and it's otherwise too close to tell if one is within that margin. Signs are counted likewise. A percentage is null where the mean size is within the margin. Agreement between methods doesn't show that they're right.", "quantities": [{"quantity": "adsorption energy, in eV", "methods_and_checks": ["Plane-wave PAW DFT, with one adsorbate in a periodic slab's cell. A learned potential proposed the poses, r²SCAN+rVV10 relaxed the best, and the other functionals took its lowest structure, which they relaxed again on metals and left as it was elsewhere, so another form may be lower in them. Each value is for the lowest structure found in which the adsorbate stays whole, counted from the clean slab and the free adsorbate, and is negative for binding. A member that reacted in every start, or in effect in its lowest structure, is missing. Reactions weren't searched for and no barrier was calculated, so a member with no remark on a lower product may be only metastable too. Members can also differ in their cell, as each one's coverage shows, and unlike surfaces in their slab's thickness and in how fully they're ended."], "members": [{"member": "AlCl3", "note": "1.1 per nm²; Al bonded to the surface's O at 1.70 Å, hydrogen-bonded, with 1 O–H bond of the slab opened; counted from a metastable form of the clean slab; counted from the monomer, though its vapour can be largely dimers; its class is unchecked against measurements", "r²SCAN+rVV10": -2.29, "rev-vdW-DF2": -2.06, "RPBE-D3": -1.87, "HSE06-D3": -2.4, "ωB97M-V": -2.2}, {"member": "AlMe2Cl", "note": "1.1 per nm²; Al bonded to the surface's O at 1.87 Å, hydrogen-bonded; counted from a metastable form of the clean slab; counted from the monomer, though its vapour can be largely dimers; its class is unchecked against measurements", "r²SCAN+rVV10": -1.81, "rev-vdW-DF2": -1.57, "RPBE-D3": -1.48, "HSE06-D3": -1.88, "ωB97M-V": -1.77}, {"member": "AlMe3", "note": "1.1 per nm²; Al bonded to the surface's O at 1.91 Å; counted from a metastable form of the clean slab; counted from the monomer, though its vapour can be largely dimers; its class is unchecked against measurements", "r²SCAN+rVV10": -1.45, "rev-vdW-DF2": -1.22, "RPBE-D3": -1.15, "HSE06-D3": -1.5, "ωB97M-V": -1.4}], "agreement": {"margin": 0.05, "all methods": {"on_each_member's_sign": {"agree": 3, "disagree": 0}, "on_each_pair's_order": {"agree": 3, "disagree": 0}}, "rev-vdW-DF2 against r²SCAN+rVV10": {"on_each_member's_sign": {"agree": 3, "disagree": 0}, "on_each_pair's_order": {"agree": 3, "disagree": 0}, "mean_difference": 0.233, "mean_absolute_difference_as_percent_of_the_mean_size": 12.6, "mean_absolute_difference_in_changes_between_members_as_percent_of_their_mean_size": 1.2}, "RPBE-D3 against r²SCAN+rVV10": {"on_each_member's_sign": {"agree": 3, "disagree": 0}, "on_each_pair's_order": {"agree": 3, "disagree": 0}, "mean_difference": 0.35, "mean_absolute_difference_as_percent_of_the_mean_size": 18.9, "mean_absolute_difference_in_changes_between_members_as_percent_of_their_mean_size": 14.3}, "HSE06-D3 against r²SCAN+rVV10": {"on_each_member's_sign": {"agree": 3, "disagree": 0}, "on_each_pair's_order": {"agree": 3, "disagree": 0}, "mean_difference": -0.0767, "mean_absolute_difference_as_percent_of_the_mean_size": 4.1, "mean_absolute_difference_in_changes_between_members_as_percent_of_their_mean_size": 7.1}, "ωB97M-V against r²SCAN+rVV10": {"on_each_member's_sign": {"agree": 3, "disagree": 0}, "on_each_pair's_order": {"agree": 3, "disagree": 0}, "mean_difference": 0.06, "mean_absolute_difference_as_percent_of_the_mean_size": 3.2, "mean_absolute_difference_in_changes_between_members_as_percent_of_their_mean_size": 6.0}}}]}